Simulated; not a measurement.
{"material": "amorphous Si₂₀Te₇₀.₄Se₉.₆", "family": "chalcogenide glasses", "design": {"Ge": 0, "As": 0, "Sb": 0, "Si": 20, "Ga": 0, "chalcogens": {"Te": 88, "Se": 12}}, "nominal_atomic_percent": {"Si": 20, "Te": 70.4, "Se": 9.6}, "method": "One small cell of this glass, which a learned potential quenched from the melt. r²SCAN-D3 in the DFT code relaxed the atoms without spin, in a cell whose volume the potential had set, and HSE06 was run on the result. A gap lies between a cell's highest filled and lowest empty levels at Γ. The gap without tail states leaves about four orbitals per hundred atoms out of each band. The formation energy is from the elements' crystals, with no correction. The quench is many orders of magnitude faster than any real melt's, and the glass has no hydrogen or pores, so a deposited film may be denser or lighter. This composition may crystallise or unmix when it is really melted. In tests r²SCAN-D3 lowered the potential's resting cells by 20 to 75 meV/atom, so the potential's structures are approximate.", "check_against_measurements": "None of these values has been checked against measurements.", "atoms_in_the_cell": {"Se": 8, "Si": 16, "Te": 57}, "shows_crystalline_order": false, "formation_energy_ev_per_atom": -0.007, "r2scan_gap_ev": 0.28, "r2scan_gap_without_tail_states_ev": 1.259, "hse06_gap_ev": 0.483, "hse06_gap_without_tail_states_ev": 1.673, "relaxation": {"converged": true, "steps": 20, "energy_change_ev": -2.283, "largest_force_left_ev_per_angstrom": 0.042}, "structure_from_the_learned_potential": {"cubic_cell_side_angstrom": 14.346, "positions_angstrom": {"Se": [[3.233, 4.302, 12.774], [11.692, 13.849, 3.8], [9.106, 1.91, 9.059], [11.005, 10.088, 4.538], [6.759, 13.386, 9.011], [10.184, 8.975, 12.378], [8.162, 8.585, 2.418], [9.721, 0.126, 0.641]], "Si": [[8.757, 10.73, 11.963], [2.603, 11.298, 9.793], [3.245, 8.223, 11.915], [8.741, 9.835, 4.235], [0.018, 1.927, 12.527], [8.982, 6.561, 3.115], [8.4, 13.688, 13.291], [9.261, 8.154, 10.437], [6.97, 1.277, 8.514], [4.746, 13.007, 7.984], [8.322, 1.808, 1.31], [1.29, 5.321, 12.152], [9.102, 7.353, 6.965], [10.408, 12.284, 4.869], [12.433, 14.305, 5.926], [13.936, 4.109, 13.135]], "Te": [[3.211, 11.429, 4.335], [7.531, 5.713, 8.094], [10.218, 5.723, 1.027], [0.182, 10.773, 6.578], [2.118, 2.258, 6.972], [7.225, 4.789, 3.547], [7.366, 9.781, 10.091], [7.401, 9.06, 6.207], [13.474, 7.439, 3.031], [0.241, 5.72, 5.956], [4.693, 11.637, 2.041], [14.025, 11.611, 1.868], [1.099, 9.479, 2.892], [1.074, 5.572, 9.658], [7.299, 11.479, 13.89], [6.36, 0.629, 2.384], [10.557, 6.421, 5.109], [14.161, 12.641, 11.97], [9.921, 12.898, 11.428], [13.478, 0.286, 14.193], [5.29, 2.727, 9.739], [12.488, 2.445, 6.389], [4.435, 2.612, 2.145], [12.579, 2.242, 1.775], [3.37, 10.738, 12.139], [5.278, 7.244, 13.062], [8.492, 5.769, 10.684], [11.931, 7.927, 0.82], [4.255, 10.514, 8.052], [0.465, 13.552, 6.276], [9.677, 2.538, 6.597], [8.074, 12.246, 3.915], [10.756, 12.97, 7.269], [3.194, 5.99, 2.182], [3.282, 7.363, 9.539], [12.482, 3.936, 9.806], [4.232, 3.999, 7.49], [1.1, 7.623, 13.129], [11.655, 4.739, 12.374], [0.178, 10.655, 9.37], [2.871, 13.8, 9.487], [4.449, 8.223, 1.13], [13.37, 1.343, 10.29], [2.348, 0.833, 2.497], [7.763, 3.281, 13.706], [0.116, 4.181, 1.25], [13.395, 10.644, 13.728], [3.064, 13.32, 0.541], [6.756, 1.5, 6.017], [2.226, 7.631, 5.902], [6.667, 1.026, 12.491], [4.359, 6.264, 4.67], [9.445, 3.008, 3.216], [4.681, 13.782, 5.592], [2.538, 1.809, 12.518], [1.331, 3.497, 4.61], [10.89, 8.264, 8.511]]}}, "structure_relaxed_by_dft": {"cubic_cell_side_angstrom": 14.346, "positions_angstrom": {"Se": [[3.059, 4.142, 13.036], [11.772, 13.583, 3.907], [9.149, 1.736, 9.249], [11.01, 9.965, 4.645], [6.879, 13.128, 8.915], [10.043, 8.723, 12.265], [8.313, 8.496, 2.315], [9.862, 0.045, 0.441]], "Si": [[8.621, 10.505, 11.89], [2.725, 11.11, 9.665], [3.689, 8.253, 12.227], [8.789, 9.696, 4.184], [14.235, 2.16, 12.373], [9.003, 6.424, 2.984], [8.482, 13.453, 13.219], [9.085, 7.882, 10.37], [7.099, 1.021, 8.452], [4.812, 12.965, 7.943], [8.445, 1.703, 1.127], [1.348, 5.481, 12.327], [9.102, 7.134, 6.899], [10.336, 12.135, 4.941], [12.267, 14.215, 6.076], [13.799, 4.349, 13.145]], "Te": [[2.969, 11.634, 4.102], [7.285, 5.736, 8.052], [10.521, 5.695, 1.082], [0.143, 10.927, 6.6], [1.615, 2.503, 7.907], [7.227, 4.695, 3.195], [7.207, 9.521, 10.045], [7.468, 8.852, 6.134], [13.716, 7.329, 2.653], [0.236, 5.882, 5.714], [4.308, 12.16, 1.821], [13.263, 11.432, 1.378], [0.853, 9.99, 2.779], [1.271, 5.914, 9.869], [7.316, 11.318, 13.888], [6.529, 0.63, 2.358], [10.547, 6.258, 5.022], [14.313, 13.02, 11.748], [9.947, 12.593, 11.366], [13.592, 0.319, 13.962], [5.443, 2.495, 9.734], [12.217, 2.37, 6.415], [4.646, 2.647, 1.838], [12.639, 2.117, 2.155], [3.566, 10.776, 12.003], [5.806, 7.815, 13.596], [8.292, 5.496, 10.592], [11.893, 8.144, 0.802], [4.254, 10.501, 7.752], [0.333, 13.686, 6.643], [9.632, 3.124, 7.153], [8.022, 12.071, 3.947], [10.506, 12.939, 7.313], [3.372, 6.275, 2.264], [3.857, 7.076, 10.031], [12.711, 4.328, 9.737], [4.14, 3.623, 7.617], [1.685, 7.573, 13.641], [11.568, 5.02, 12.151], [0.349, 10.286, 9.293], [2.983, 13.618, 9.582], [4.494, 8.707, 1.483], [12.919, 1.585, 10.307], [2.44, 1.207, 2.536], [7.686, 3.044, 13.498], [14.071, 4.351, 1.363], [13.375, 10.744, 13.082], [2.34, 13.698, 0.529], [7.112, 1.368, 5.966], [2.398, 7.654, 6.041], [6.583, 0.685, 12.609], [4.404, 6.259, 4.8], [9.8, 3.003, 2.825], [4.656, 14.27, 5.798], [2.322, 2.079, 11.697], [1.286, 3.404, 5.334], [10.832, 7.923, 8.54]]}}, "run_times": ["a learned potential's quench at 0.5 K/ps in LAMMPS, 4 melts to a run, 4 runs (399 to 401 atoms): 4,452 to 5,211 s each on 4 vCPUs (AMD EPYC).", "a learned potential's quench of 6 small cells in LAMMPS (81 atoms): 206 s on 4 vCPUs (AMD EPYC).", "r²SCAN-D3 relaxation, 6 runs (78 to 81 atoms): 217 to 892 s each on 16 vCPUs (AMD EPYC, Intel Xeon).", "r²SCAN-D3 single point, 6 runs (78 to 81 atoms): 12 to 25 s each on 16 vCPUs (AMD EPYC, Intel Xeon).", "HSE06 single point, 6 runs (78 to 81 atoms): 24 to 75 s each on 16 vCPUs (AMD EPYC, Intel Xeon)."]}